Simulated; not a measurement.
{"formula": "Zr2Ir5Al", "space_group": "Pbam", "property": "plasma frequency and Fermi velocity", "method": {"name": "r²SCAN", "program": "The DFT code and BoltzTraP2 26.3.1", "known_error": "In our tests on 28 metals, its plasma frequencies missed the measured ones by 13% in the median and were mostly too high, most of all in the magnets Fe and FeSn, at 1.7 and 2.6 times the measured."}, "notes": ["BoltzTraP2 interpolated the bands from 972 irreducible k-points. The sums over the Fermi surface are at 300 K, without spin–orbit coupling. The plasma frequency is Drude's, unscreened. All electrons are taken to have one mean free path λ, which isn't calculated. Correlations that make electrons heavier are left out."], "values": {"plasma_frequency_eV": 2.8, "rms_fermi_velocity_1e5_m_per_s": 2.9, "resistivity_times_mean_free_path_1e-16_ohm_m2": 22.0, "lowest_plasma_frequency_eV": 2.45, "highest_plasma_frequency_eV": 3.04, "resistivity_times_mean_free_path_along_best_axis_1e-16_ohm_m2": 17.8, "resistivity_times_mean_free_path_along_worst_axis_1e-16_ohm_m2": 28.0}, "structure": {"cell": {"a": 5.548, "b": 11.016, "c": 4.075}, "sites": [["Zr", "4g", 0.1921, 0.1379, 0], ["Ir", "2b", 0, 0, 0.5], ["Ir", "4g", 0.1944, 0.3895, 0], ["Ir", "4h", 0.055, 0.7513, 0.5], ["Al", "2d", 0, 0.5, 0.5]], "relaxed_in": "r²SCAN", "starting_structure": "a guess, made by putting other elements into another crystal's structure, and relaxing or resizing it with learned potentials"}, "ground_state": {"method": "r²SCAN", "program": "dft", "energy_above_hull_meV_per_atom": 0, "magnetic_order": "none"}, "notes_on_the_results": {"notes": ["The plasma frequency is 3.04 eV along a, 2.89 along c and 2.45 along b, with a root mean square of 2.80. On their own k-mesh, these sums have 0.56 states per eV and atom at the Fermi level.", "The resistivity times λ is 17.8 × 10⁻¹⁶ Ω m² along a, 22.5 along c and 28.0 along b, with a harmonic mean of 22.0."]}, "run_times": {"this_property": ["r²SCAN single point with band energies, 8 runs (16 atoms, 180 k-points): from 12 s (bands at 64 k-points) to 37 s (bands at 320 k-points) on 16 vCPUs (AMD EPYC), summing to 3.3 min.", "BoltzTraP2, band interpolation and Boltzmann transport, 4 runs (16 atoms, 6 bands): from 3 s (64 irreducible k-points) to 7 s (972 irreducible k-points) on 4 vCPUs (AMD EPYC), summing to 19 s.", "Together these used 54 vCPU-minutes."]}}